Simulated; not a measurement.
{"series": "Adsorption of compounds of Ru on Co(0001), with a full layer of H in fcc hollows", "what_changes": "the ligands", "about": "These values are gathered from the members' own records, and the series may have further members that aren't given here. A pair of members is compared in the methods that have both. The methods disagree on it if two put it in opposite orders, each by more than any stated margin, and it's otherwise too close to tell if one is within that margin. Signs are counted likewise. A percentage is null where the mean size is within the margin. Agreement between methods doesn't show that they're right.", "quantities": [{"quantity": "adsorption energy, in eV", "methods_and_checks": ["Plane-wave PAW DFT, with one adsorbate in a periodic slab's cell. A learned potential proposed the poses, r²SCAN+rVV10 relaxed the best, and the other functionals took its lowest structure, which they relaxed again on metals and left as it was elsewhere, so another form may be lower in them. Each value is for the lowest structure found in which the adsorbate stays whole, counted from the clean slab and the free adsorbate, and is negative for binding. A member that reacted in every start, or in effect in its lowest structure, is missing. Reactions weren't searched for and no barrier was calculated, so a member with no remark on a lower product may be only metastable too. Members can also differ in their cell, as each one's coverage shows, and unlike surfaces in their slab's thickness and in how fully they're ended."], "members": [{"member": "RuCp2", "note": "1.2 per nm²; no bond to the surface; its class is unchecked against measurements", "r²SCAN+rVV10": -0.58, "rev-vdW-DF2": -0.5, "vdW-DF2": -0.51}, {"member": "Ru(chd)(CO)3", "note": "1.2 per nm²; no bond to the surface; its class is unchecked against measurements", "r²SCAN+rVV10": -0.65, "rev-vdW-DF2": -0.54, "vdW-DF2": -0.54}, {"member": "RuCpEt(CO)2", "note": "1.2 per nm²; no bond to the surface; its class is unchecked against measurements", "r²SCAN+rVV10": -0.69, "rev-vdW-DF2": -0.6, "vdW-DF2": -0.59}, {"member": "Ru(dmbd)(CO)3", "note": "1.2 per nm²; no bond to the surface; without the slab its periodic images attract it by 0.05 eV in r²SCAN+rVV10; its class is unchecked against measurements", "r²SCAN+rVV10": -0.67, "rev-vdW-DF2": -0.56, "vdW-DF2": -0.58}, {"member": "Ru(C6H6)(chd)", "note": "1.2 per nm²; no bond to the surface; without the slab its periodic images attract it by 0.06 eV in r²SCAN+rVV10; its class is unchecked against measurements", "r²SCAN+rVV10": -0.68, "rev-vdW-DF2": -0.61, "vdW-DF2": -0.62}, {"member": "Ru(EtCp)2", "note": "1.2 per nm²; no bond to the surface; without the slab its periodic images attract it by 0.15 eV in r²SCAN+rVV10; its class is unchecked against measurements; its own record has a doubt", "r²SCAN+rVV10": -0.97, "rev-vdW-DF2": -0.89, "vdW-DF2": -0.92}, {"member": "Ru(EtCp)(dmpd)", "note": "1.2 per nm²; no bond to the surface; without the slab its periodic images attract it by 0.14 eV in r²SCAN+rVV10; its class is unchecked against measurements", "r²SCAN+rVV10": -0.97, "rev-vdW-DF2": -0.87, "vdW-DF2": -0.87}], "agreement": {"margin": 0.05, "rev-vdW-DF2 against r²SCAN+rVV10": {"on_each_member's_sign": {"agree": 7, "disagree": 0}, "on_each_pair's_order": {"agree": 13, "disagree": 0, "too_close_to_tell": 8}, "mean_difference": 0.0914, "mean_absolute_difference_as_percent_of_the_mean_size": 12.3, "mean_absolute_difference_in_changes_between_members_as_percent_of_their_mean_size": 10.9}, "vdW-DF2 against r²SCAN+rVV10": {"on_each_member's_sign": {"agree": 7, "disagree": 0}, "on_each_pair's_order": {"agree": 13, "disagree": 0, "too_close_to_tell": 8}, "mean_difference": 0.0829, "mean_absolute_difference_as_percent_of_the_mean_size": 11.1, "mean_absolute_difference_in_changes_between_members_as_percent_of_their_mean_size": 15.8}}}]}